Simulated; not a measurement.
{"material": "P2₁/m Zn₃Mo₂O₉(001) on P-31m CaSb₂O₆(10-11)", "family": "junctions of semiconductors and insulators", "design": {"substrate": "CaSb2O6", "film": "Zn3Mo2O9", "fit": 1}, "method": "One abrupt interface between two stoichiometric slabs in vacuum, at 0 K, with the film strained to the substrate. Indices are on the axes of each space group's standard setting. Each crystal was relaxed beforehand in r²SCAN+rVV10 in VASP. The learned potential PET-MAD ranked its faces and endings, and with D3 chose the arrangement, and but for magnetic metals and some other magnets set the film's thinning and inner displacements and each slab's far face, which DFT holds as they are. r²SCAN+rVV10 in our DFT code (PAW, 480 eV, dipole correction) relaxed up to 6 Å on each side of the interface, and the same atoms of each slab alone, for up to three pairs of endings. The values are those of the pair with the highest work of separation less the cost of its two cuts, which is the potential's less what the bare slabs gain in DFT. Band edges are those of the unstrained bulk crystals in HSE06, plus any spin–orbit shift from r²SCAN in VASP, lined up by the atoms' potentials in each slab's middle, and followed to the interface along any field there.", "check_against_measurements": {"summary": "The valence offsets were compared with published measurements on 103 pairs, whatever face was measured, and the conduction offsets on 40, many of them derived from measured gaps. They were 0.91 and 0.93 eV off (root mean square). Half of the valence offsets were within 0.38 eV, but 19 missed by over 1 eV, and the worst by 3.9 eV. Sorted afterwards, those with a face that is said to be made neutral by a partly filled plane, or with a warning of a field, did no better than predicting no change, and those with a gap of over 6 eV were about 1.2 eV off. The work and the dipole are unchecked. About a fifth of the library was added after this comparison: most of its magnets, ordered alloys and semimetals, every crystal of over 24 atoms, and those with Pr, Nd or a noble gas.", "properties": {"valence offset": {"bar": "missed, with a mean error in a change of 0.92 eV, against a bar of 0.35 and 1.76 for predicting no change", "least_change_taken_as_resolved": "0.95 eV"}, "conduction offset": {"bar": "missed, with a mean error in a change of 0.70 eV, against a bar of 0.35 and 1.42 for predicting no change", "least_change_taken_as_resolved": "0.95 eV"}}}, "warnings": ["Only those faces of Zn₃Mo₂O₉ that have small cells were tried, so it may have one of lower energy.", "Nothing tests how far the two crystals would react in time, or whether this interface could be grown. Other faces, endings or oxygen contents can give very different values."], "caution": "Some of these results are doubtful; see the notes after them.", "substrate": {"formula": "CaSb2O6", "space_group": "P-31m", "lattice_lengths_A": [5.253, 5.253, 4.989], "face": "(10-11)", "cells_in_the_ending": 1, "outer_planes_before_relaxing": "O₂, SbO at 0.8 Å, CaO at 1.3 Å, Sb at 1.7 Å", "on_the_relaxed_bare_face": "each element's outermost atom lies at a depth of 0.0 Å for O, 0.7 Å for Sb and 1.1 Å for Ca", "hse06_gap_eV": 4.8, "r2scan_rvv10_gap_without_spin_orbit_coupling_eV": 3.64, "spin_orbit_coupling_included": true, "bare_ionisation_energy_eV": 8.9, "bare_electron_affinity_eV": 4.1}, "film": {"formula": "Zn3Mo2O9", "space_group": "P2_1/m", "lattice_lengths_A": [7.721, 7.091, 8.348], "face": "(001)", "cells_in_the_ending": 1, "outer_planes_before_relaxing": "O, Zn₂O₄ at 0.4 Å, Mo₂O at 0.9 Å, O₂ at 2.4 Å", "on_the_relaxed_bare_face": "each element's outermost atom lies at a depth of 0.0 Å for O, 0.5 Å for Zn and 0.7 Å for Mo", "note": "The lattice lengths are the unstrained crystal's, and the bare levels the strained film's.", "hse06_gap_eV": 4.4, "r2scan_rvv10_gap_without_spin_orbit_coupling_eV": 3.17, "spin_orbit_coupling_included": true, "bare_ionisation_energy_eV": 7.67, "bare_electron_affinity_eV": 3.27}, "fit": "2 cells of Zn₃Mo₂O₉(001) on 3 of CaSb₂O₆(10-11), with [1-10] along [1-10-1], in 106.4 Å² and 330 atoms; the film is strained by +2.1% and −4.8% in the plane and +1.9% along its normal", "values": {"valence_offset_eV": 0.98, "conduction_offset_eV": 0.58, "work_of_separation_J_per_m2": 1.03, "shortest_distance_across_A": 1.99, "interface_dipole_eV": -0.25, "alignment": "staggered (type II), with the lower conduction edge in CaSb₂O₆ and the higher valence edge in Zn₃Mo₂O₉"}, "standard_errors": {}, "definitions": {"valence_offset_eV": "The film's valence edge less the substrate's.", "conduction_offset_eV": "The film's conduction edge less the substrate's.", "work_of_separation_J_per_m2": "The energy to part the interface into two relaxed slabs, with the film still strained.", "shortest_distance_across_A": "The shortest distance between an atom of the substrate and one of the film.", "interface_dipole_eV": "How far joining raises the film's levels against the substrate's, from where a common vacuum level puts them."}, "search": ["the learned potential PET-MAD, with D3's dispersion, relaxed 96 placings of 3 pairs of endings, and has a work of separation of 1.02 J/m² for this one", "CaSb₂O₆ ends, before relaxing and in one cell of its face, in O₂, SbO at 0.8 Å, CaO at 1.3 Å, Sb at 1.7 Å", "Zn₃Mo₂O₉ ends, before relaxing and in one cell of its face, in O, Zn₂O₄ at 0.4 Å, Mo₂O at 0.9 Å, O₂ at 2.4 Å"], "other_endings": ["in the same DFT with Zn₃Mo₂O₉ ending in Zn₂O₂, O at 1.2 Å, Zn₂O₄ at 1.6 Å, Mo₂O at 2.1 Å, which ranks 0.27 J/m² behind: valence offset +1.26 eV, conduction offset +0.86 eV, dipole −0.32 eV and work of separation 0.76 J/m², with a bare ionisation energy of 7.33 eV for Zn₃Mo₂O₉ and Zn–O nearest across (its joined cell's furthest atom, of Zn, moved 1.27 Å; less sure, for a rearranged joined cell and a slab that may have changed form)", "in the same DFT with Zn₃Mo₂O₉ ending in O₂, Mo₂O at 1.9 Å, Zn₂O₄ at 2.4 Å, O at 2.8 Å (the cut goes through a plane of O₃, and leaves it partly filled, with O₂), which ranks 0.34 J/m² behind: valence offset +0.04 eV, conduction offset −0.36 eV, dipole +0.03 eV and work of separation 0.69 J/m², with a bare ionisation energy of 8.89 eV for Zn₃Mo₂O₉ and O–Sb nearest across (its joined cell's furthest atom, of O, moved 1.99 Å; less sure, for a rearranged joined cell, the start of a reaction or of mixing and a slab that may have changed form)"], "bonding": "shortest distance across 1.99 Å (Zn–O, the film's atom first); contacts within 1.17 times their covalent radii and 0.7 Å of both atoms' shortest: Zn–O 3.8 per nm² at 1.99–2.12 Å, O–Sb 2.8 per nm² at 2.03–2.07 Å, Mo–O 1.9 per nm² at 2.17–2.26 Å, O–Ca 2.8 per nm² at 2.42–2.64 Å", "structure": {"cell_A": [[7.879, 6.752, 0.0], [-7.879, 6.752, 0.0], [0.0, 0.0, 56.0]], "symbols": "O O Sb O Ca O Sb O O O O Sb O Ca O Sb O O O O Sb O Ca O Sb O O O O Sb O Ca O Sb O O O O Sb O Ca O Sb O O O O Sb O Ca O Sb O O O O Sb O Ca O Sb O O O O Sb O Ca O Sb O O O O Sb O Ca O Sb O O O O Sb O Ca O Sb O O O O Sb O Ca O Sb O O O O Sb O Ca O Sb O O O O Sb O Ca O Sb O O O O Sb O Ca O Sb O O O O Sb O Ca O Sb O O O O Sb O Ca O Sb O O O O Sb O Ca O Sb O O O O Sb O Ca O Sb O O O Zn Zn O O O O Zn O O Zn O Mo Mo O O O O Mo Mo O Zn O O Zn O O O O Zn Zn O O O O Zn O O Zn O Mo Mo O O O O Mo Mo O Zn O O Zn O O O O Zn Zn O O O O Zn O O Zn O Mo Mo O O O O Mo Mo O Zn O O Zn O O O O Zn Zn O O O O Zn O O Zn O Mo Mo O O O O Mo Mo O Zn O O Zn O O O O Zn Zn O O O O Zn O O Zn O Mo Mo O O O O Mo Mo O Zn O O Zn O O O O Zn Zn O O O O Zn O O Zn O Mo Mo O O O O Mo Mo O Zn O O Zn O O O", "substrate_atoms": 162, "positions_from_the_learned_potential_A": [[1.07, 8.73, 7.14], [-3.27, 5.96, 7.28], [2.56, 7.63, 7.87], [3.57, 9.4, 7.9], [-5.1, 4.92, 8.28], [-0.9, 7.04, 8.51], [0.01, 8.83, 8.79], [0.7, 10.66, 9.21], [1.62, 7.9, 9.58], [-4.29, 5.02, 10.46], [-0.73, 9.05, 10.64], [0.0, 10.85, 11.07], [0.96, 12.58, 11.36], [2.63, 8.0, 11.68], [1.66, 10.16, 11.94], [-5.25, 5.13, 12.2], [0.69, 6.96, 12.59], [-0.97, 10.97, 12.82], [-1.66, 8.09, 13.82], [-5.95, 5.35, 14.06], [-0.0, 7.17, 14.44], [0.97, 8.9, 14.71], [-0.0, 11.06, 15.0], [-3.59, 6.47, 15.3], [2.63, 8.2, 15.56], [3.32, 10.02, 15.95], [-0.97, 7.28, 16.18], [0.97, 11.15, 17.19], [1.93, 8.41, 17.42], [2.63, 10.24, 17.81], [-4.29, 5.21, 18.07], [-0.0, 7.37, 18.37], [-0.97, 9.54, 18.66], [0.0, 11.26, 18.93], [-7.19, 6.34, 19.31], [1.66, 10.35, 19.55], [0.97, 7.46, 20.55], [-0.69, 11.48, 20.78], [0.0, 13.3, 21.17], [-1.67, 8.28, 21.41], [2.64, 10.44, 21.73], [-6.22, 5.83, 22.02], [-0.01, 7.58, 22.28], [0.66, 9.44, 22.65], [-3.59, 6.66, 22.91], [-4.29, 3.78, 23.96], [-0.78, 7.82, 24.1], [-0.02, 9.62, 24.51], [0.92, 11.34, 25.04], [-2.77, 6.78, 25.11], [1.64, 8.89, 25.26], [2.64, 10.6, 25.72], [-4.42, 5.48, 26.31], [-1.02, 9.6, 26.25], [-4.18, 8.73, 7.14], [-0.65, 12.71, 7.28], [-2.7, 7.63, 7.87], [-1.68, 9.4, 7.9], [5.41, 4.92, 8.28], [-6.16, 7.04, 8.51], [-5.25, 8.83, 8.79], [3.33, 3.91, 9.21], [-3.63, 7.9, 9.58], [-1.66, 11.77, 10.46], [1.9, 2.29, 10.64], [2.63, 4.1, 11.07], [3.59, 5.83, 11.36], [-2.62, 8.0, 11.68], [-3.59, 10.16, 11.94], [5.25, 5.13, 12.2], [-4.56, 6.96, 12.59], [1.66, 4.22, 12.82], [0.97, 1.33, 13.82], [4.56, 5.35, 14.06], [-5.25, 7.17, 14.44], [-4.29, 8.9, 14.71], [2.63, 4.31, 15.0], [6.91, 6.47, 15.3], [-2.63, 8.2, 15.56], [-1.93, 10.02, 15.95], [-6.22, 7.28, 16.18], [3.59, 4.4, 17.19], [-3.32, 8.41, 17.42], [-2.63, 10.24, 17.81], [-1.66, 11.96, 18.07], [-5.25, 7.37, 18.37], [1.66, 2.79, 18.66], [2.63, 4.51, 18.93], [3.32, 6.34, 19.31], [-3.59, 10.35, 19.55], [-4.29, 7.46, 20.55], [1.93, 4.72, 20.78], [2.63, 6.56, 21.17], [0.97, 1.51, 21.44], [-2.63, 10.44, 21.72], [4.29, 5.86, 22.03], [-5.26, 7.56, 22.29], [-4.56, 9.39, 22.67], [6.93, 6.68, 22.92], [-1.64, 10.63, 23.95], [-5.95, 7.76, 24.16], [2.6, 2.86, 24.51], [3.55, 4.59, 24.84], [7.68, 6.77, 25.21], [-3.6, 8.96, 25.36], [-2.63, 10.69, 25.67], [5.72, 5.71, 26.25], [1.59, 2.97, 26.2], [-1.55, 1.98, 7.14], [1.98, 5.96, 7.28], [-0.07, 0.88, 7.87], [0.95, 2.65, 7.9], [0.15, 4.92, 8.28], [4.35, 7.04, 8.51], [5.26, 8.83, 8.79], [-1.93, 3.91, 9.21], [-1.0, 1.15, 9.58], [0.97, 5.02, 10.46], [4.52, 9.05, 10.64], [-2.62, 4.1, 11.07], [-1.66, 5.83, 11.36], [0.01, 1.25, 11.68], [-0.97, 3.4, 11.94], [0.0, 5.13, 12.2], [5.95, 6.96, 12.59], [-3.59, 4.22, 12.82], [3.59, 8.09, 13.82], [-0.69, 5.35, 14.06], [5.25, 7.17, 14.44], [-1.66, 2.14, 14.71], [-2.63, 4.31, 15.0], [1.66, 6.47, 15.3], [0.0, 1.44, 15.56], [0.69, 3.27, 15.95], [4.29, 7.28, 16.18], [-1.66, 4.4, 17.19], [-0.69, 1.66, 17.42], [-0.0, 3.49, 17.81], [0.97, 5.21, 18.07], [5.25, 7.37, 18.37], [4.29, 9.54, 18.66], [-2.63, 4.51, 18.93], [-1.93, 6.34, 19.31], [-0.97, 3.6, 19.55], [6.22, 7.46, 20.55], [-3.32, 4.72, 20.78], [-2.63, 6.55, 21.16], [3.6, 8.28, 21.45], [0.0, 3.68, 21.69], [-0.96, 5.85, 22.01], [5.27, 7.59, 22.29], [-1.92, 2.68, 22.7], [1.66, 6.69, 22.9], [0.96, 3.8, 23.84], [4.64, 7.77, 24.16], [-2.61, 2.87, 24.56], [-1.75, 4.66, 24.92], [2.64, 6.75, 25.0], [-0.93, 2.3, 25.44], [0.03, 4.1, 25.58], [0.76, 5.84, 25.89], [4.2, 9.46, 26.22], [-6.15, 5.86, 48.86], [2.41, 10.92, 48.69], [2.41, 7.55, 48.69], [3.11, 9.24, 48.75], [6.4, 5.85, 47.62], [0.7, 7.86, 47.35], [0.74, 10.62, 47.33], [0.45, 12.61, 47.35], [-3.96, 7.25, 47.12], [-3.97, 4.48, 47.14], [4.15, 9.24, 47.06], [-1.78, 2.51, 46.82], [-2.96, 5.86, 46.67], [-0.04, 9.24, 46.54], [0.57, 12.62, 45.34], [3.49, 9.26, 45.16], [-2.59, 5.84, 44.96], [0.27, 9.23, 44.82], [0.86, 12.57, 43.61], [3.85, 9.24, 43.45], [-5.29, 5.69, 43.33], [-3.33, 5.81, 43.12], [4.77, 7.8, 42.99], [-2.96, 3.82, 42.98], [0.42, 9.24, 42.85], [0.19, 0.49, 42.8], [-0.0, 11.23, 42.83], [2.35, 9.32, 42.52], [-2.39, 5.86, 41.36], [-1.57, 10.91, 41.31], [-1.58, 7.54, 41.31], [-0.76, 9.21, 41.25], [-5.5, 5.73, 40.09], [4.53, 7.83, 39.81], [-3.14, 3.83, 39.78], [-3.57, 5.83, 39.76], [-0.02, 0.52, 39.62], [-0.2, 11.26, 39.63], [0.19, 9.26, 39.49], [2.14, 9.39, 39.28], [0.89, 12.58, 39.16], [3.87, 9.25, 39.0], [-3.41, 5.86, 37.78], [-0.47, 9.25, 37.62], [-6.65, 5.82, 37.44], [4.17, 9.2, 37.27], [-3.11, 5.82, 36.05], [-0.13, 9.24, 35.89], [6.5, 5.69, 35.77], [0.57, 12.57, 35.56], [0.79, 7.8, 35.43], [0.95, 10.57, 35.43], [4.33, 9.24, 35.3], [-3.79, 7.24, 35.24], [-3.98, 4.48, 35.28], [-1.62, 9.32, 34.96], [-6.36, 5.86, 33.8], [2.33, 10.91, 33.75], [2.33, 7.54, 33.75], [3.14, 9.21, 33.69], [6.28, 5.73, 32.53], [0.84, 7.75, 32.02], [0.84, 10.66, 32.09], [0.32, 12.63, 32.24], [-4.09, 7.24, 32.13], [-4.13, 4.43, 31.94], [3.99, 9.18, 31.88], [-1.93, 2.49, 31.83], [-3.1, 5.84, 31.62], [-0.05, 9.22, 31.52], [0.01, 13.09, 30.33], [3.18, 9.04, 30.06], [-2.7, 6.06, 29.95], [-0.25, 9.29, 29.8], [0.72, 12.8, 28.76], [3.87, 9.27, 28.45], [-5.45, 5.78, 29.04], [-3.69, 5.67, 28.15], [4.86, 7.85, 28.21], [-2.95, 3.88, 28.6], [0.22, 9.43, 27.86], [0.34, 0.56, 27.52], [-0.03, 11.38, 28.1], [2.21, 9.89, 27.63], [1.73, 5.86, 48.86], [2.41, 4.17, 48.69], [-5.47, 7.55, 48.69], [-4.77, 9.24, 48.75], [-1.48, 5.85, 47.62], [0.7, 1.11, 47.35], [0.74, 3.87, 47.33], [0.45, 5.86, 47.35], [3.92, 7.25, 47.12], [3.91, 4.48, 47.14], [-3.72, 9.24, 47.06], [-1.78, 9.27, 46.82], [4.92, 5.86, 46.67], [-0.04, 2.49, 46.54], [0.57, 5.87, 45.34], [-4.39, 9.26, 45.16], [5.29, 5.84, 44.96], [0.27, 2.48, 44.82], [0.86, 5.82, 43.61], [-4.03, 9.24, 43.45], [2.59, 5.69, 43.33], [4.54, 5.81, 43.12], [-3.11, 7.8, 42.99], [-2.96, 10.57, 42.98], [0.42, 2.49, 42.85], [0.19, 7.24, 42.8], [-0.0, 4.48, 42.83], [2.35, 2.57, 42.52], [5.49, 5.86, 41.36], [-1.57, 4.16, 41.31], [6.3, 7.54, 41.31], [-0.76, 2.46, 41.25], [2.38, 5.73, 40.09], [-3.35, 7.83, 39.81], [-3.14, 10.58, 39.78], [4.31, 5.83, 39.76], [-0.02, 7.27, 39.62], [-0.2, 4.51, 39.63], [0.19, 2.51, 39.49], [2.14, 2.64, 39.28], [0.89, 5.82, 39.16], [-4.01, 9.25, 39.0], [4.47, 5.86, 37.78], [-0.47, 2.5, 37.62], [1.23, 5.82, 37.44], [-3.71, 9.2, 37.27], [4.76, 5.82, 36.05], [-0.13, 2.49, 35.89], [-1.38, 5.69, 35.77], [0.57, 5.81, 35.56], [0.79, 1.05, 35.43], [0.95, 3.82, 35.43], [-3.55, 9.24, 35.3], [4.09, 7.24, 35.24], [3.9, 4.48, 35.28], [-1.62, 2.57, 34.96], [1.52, 5.86, 33.8], [2.33, 4.16, 33.75], [-5.55, 7.54, 33.75], [-4.74, 9.21, 33.69], [-1.6, 5.73, 32.53], [0.61, 1.16, 32.43], [0.63, 3.91, 32.22], [0.36, 5.84, 32.07], [3.83, 7.15, 32.03], [3.77, 4.36, 32.04], [-3.57, 9.17, 32.08], [-1.62, 9.2, 32.27], [4.79, 5.74, 31.59], [-0.19, 2.48, 31.57], [0.78, 5.63, 29.85], [-3.13, 9.07, 30.09], [5.09, 5.61, 29.87], [0.07, 2.42, 29.85], [0.92, 5.9, 28.12], [-3.67, 8.91, 28.46], [2.67, 6.04, 27.79], [4.74, 5.92, 27.96], [-2.97, 7.49, 27.66], [-3.29, 10.51, 27.61], [0.67, 2.44, 28.0], [0.2, 7.47, 27.91], [-0.11, 4.26, 27.63], [-5.37, 8.72, 28.63]], "relaxed_positions_A": [[1.07, 8.73, 7.14], [-3.27, 5.96, 7.28], [2.56, 7.63, 7.87], [3.57, 9.4, 7.9], [-5.1, 4.92, 8.28], [-0.9, 7.04, 8.51], [0.01, 8.83, 8.79], [0.7, 10.66, 9.21], [1.62, 7.9, 9.58], [-4.29, 5.02, 10.46], [-0.73, 9.05, 10.64], [0.0, 10.85, 11.07], [0.96, 12.58, 11.36], [2.63, 8.0, 11.68], [1.66, 10.16, 11.94], [-5.25, 5.13, 12.2], [0.69, 6.96, 12.59], [-0.97, 10.97, 12.82], [-1.66, 8.09, 13.82], [-5.95, 5.35, 14.06], [0.0, 7.17, 14.44], [0.97, 8.9, 14.71], [0.0, 11.06, 15.0], [-3.59, 6.47, 15.3], [2.63, 8.2, 15.56], [3.32, 10.02, 15.95], [-0.97, 7.28, 16.18], [0.97, 11.15, 17.19], [1.93, 8.41, 17.42], [2.63, 10.24, 17.81], [-4.29, 5.21, 18.07], [0.0, 7.37, 18.37], [-0.97, 9.54, 18.66], [0.0, 11.26, 18.93], [-7.19, 6.34, 19.31], [1.66, 10.35, 19.55], [0.97, 7.46, 20.55], [-0.69, 11.48, 20.78], [0.0, 13.3, 21.17], [-1.66, 8.27, 21.41], [2.64, 10.43, 21.74], [-6.22, 5.83, 22.02], [-0.01, 7.58, 22.28], [0.66, 9.43, 22.64], [-3.6, 6.65, 22.91], [-4.29, 3.77, 23.95], [-0.78, 7.82, 24.09], [-0.02, 9.61, 24.5], [0.93, 11.33, 25.02], [-2.78, 6.78, 25.12], [1.64, 8.88, 25.25], [2.63, 10.59, 25.71], [-4.43, 5.47, 26.29], [-1.02, 9.6, 26.23], [-4.18, 8.73, 7.14], [-0.65, 12.71, 7.28], [-2.7, 7.63, 7.87], [-1.68, 9.4, 7.9], [5.41, 4.92, 8.28], [-6.16, 7.04, 8.51], [-5.25, 8.83, 8.79], [3.33, 3.91, 9.21], [-3.63, 7.9, 9.58], [-1.66, 11.77, 10.46], [1.9, 2.29, 10.64], [2.63, 4.1, 11.07], [3.59, 5.83, 11.36], [-2.62, 8.0, 11.68], [-3.59, 10.16, 11.94], [5.25, 5.13, 12.2], [-4.56, 6.96, 12.59], [1.66, 4.22, 12.82], [0.97, 1.33, 13.82], [4.56, 5.35, 14.06], [-5.25, 7.17, 14.44], [-4.29, 8.9, 14.71], [2.63, 4.31, 15.0], [6.91, 6.47, 15.3], [-2.63, 8.2, 15.56], [-1.93, 10.02, 15.95], [-6.22, 7.28, 16.18], [3.59, 4.4, 17.19], [-3.32, 8.41, 17.42], [-2.63, 10.24, 17.81], [-1.66, 11.96, 18.07], [-5.25, 7.37, 18.37], [1.66, 2.79, 18.66], [2.63, 4.51, 18.93], [3.32, 6.34, 19.31], [-3.59, 10.35, 19.55], [-4.29, 7.46, 20.55], [1.93, 4.72, 20.78], [2.63, 6.55, 21.17], [0.97, 1.51, 21.43], [-2.63, 10.44, 21.73], [4.29, 5.86, 22.02], [-5.26, 7.56, 22.29], [-4.56, 9.39, 22.65], [6.93, 6.68, 22.91], [-1.64, 10.62, 23.93], [-5.94, 7.76, 24.15], [2.6, 2.87, 24.49], [3.56, 4.58, 24.81], [7.69, 6.77, 25.22], [-3.6, 8.96, 25.33], [-2.63, 10.69, 25.66], [5.73, 5.7, 26.22], [1.6, 2.97, 26.17], [-1.55, 1.98, 7.14], [1.98, 5.96, 7.28], [-0.07, 0.88, 7.87], [0.95, 2.65, 7.9], [0.15, 4.92, 8.28], [4.35, 7.04, 8.51], [5.26, 8.83, 8.79], [-1.93, 3.91, 9.21], [-1.0, 1.15, 9.58], [0.97, 5.02, 10.46], [4.52, 9.05, 10.64], [-2.62, 4.1, 11.07], [-1.66, 5.83, 11.36], [0.01, 1.25, 11.68], [-0.97, 3.4, 11.94], [0.0, 5.13, 12.2], [5.95, 6.96, 12.59], [-3.59, 4.22, 12.82], [3.59, 8.09, 13.82], [-0.69, 5.35, 14.06], [5.25, 7.17, 14.44], [-1.66, 2.14, 14.71], [-2.63, 4.31, 15.0], [1.66, 6.47, 15.3], [0.0, 1.44, 15.56], [0.69, 3.27, 15.95], [4.29, 7.28, 16.18], [-1.66, 4.4, 17.19], [-0.69, 1.66, 17.42], [0.0, 3.49, 17.81], [0.97, 5.21, 18.07], [5.25, 7.37, 18.37], [4.29, 9.54, 18.66], [-2.63, 4.51, 18.93], [-1.93, 6.34, 19.31], [-0.97, 3.6, 19.55], [6.22, 7.46, 20.55], [-3.32, 4.72, 20.78], [-2.63, 6.55, 21.16], [3.6, 8.28, 21.44], [0.0, 3.68, 21.69], [-0.97, 5.85, 22.01], [5.26, 7.58, 22.28], [-1.93, 2.68, 22.68], [1.66, 6.69, 22.9], [0.96, 3.79, 23.81], [4.63, 7.77, 24.14], [-2.61, 2.87, 24.54], [-1.74, 4.66, 24.89], [2.68, 6.75, 25.06], [-0.93, 2.3, 25.41], [0.03, 4.08, 25.55], [0.76, 5.82, 25.83], [4.21, 9.46, 26.19], [-6.17, 5.87, 48.85], [2.39, 10.93, 48.68], [2.39, 7.55, 48.68], [3.09, 9.24, 48.74], [6.37, 5.86, 47.61], [0.68, 7.86, 47.34], [0.71, 10.63, 47.32], [0.42, 12.62, 47.34], [-3.98, 7.26, 47.11], [-4.0, 4.49, 47.13], [4.13, 9.25, 47.05], [-1.8, 2.52, 46.82], [-2.98, 5.86, 46.66], [-0.07, 9.25, 46.53], [0.55, 12.62, 45.33], [3.46, 9.26, 45.16], [-2.61, 5.84, 44.95], [0.24, 9.23, 44.81], [0.84, 12.57, 43.6], [3.82, 9.25, 43.44], [-5.31, 5.7, 43.32], [-3.36, 5.82, 43.11], [4.74, 7.81, 42.98], [-2.98, 3.82, 42.98], [0.4, 9.25, 42.85], [0.16, 0.49, 42.79], [-0.03, 11.24, 42.83], [2.33, 9.33, 42.51], [-2.41, 5.86, 41.35], [-1.6, 10.92, 41.3], [-1.6, 7.54, 41.3], [-0.79, 9.21, 41.24], [-5.53, 5.73, 40.09], [4.51, 7.83, 39.81], [-3.16, 3.84, 39.77], [-3.59, 5.83, 39.75], [-0.04, 0.53, 39.62], [-0.23, 11.26, 39.62], [0.16, 9.27, 39.49], [2.11, 9.4, 39.27], [0.86, 12.58, 39.15], [3.85, 9.26, 38.99], [-3.43, 5.87, 37.78], [-0.5, 9.26, 37.61], [-6.67, 5.82, 37.43], [4.14, 9.21, 37.26], [-3.14, 5.82, 36.05], [-0.15, 9.25, 35.89], [6.47, 5.7, 35.76], [0.55, 12.57, 35.55], [0.77, 7.81, 35.42], [0.93, 10.57, 35.42], [4.3, 9.25, 35.29], [-3.81, 7.24, 35.23], [-4.0, 4.48, 35.27], [-1.64, 9.33, 34.95], [-6.39, 5.86, 33.79], [2.31, 10.92, 33.74], [2.3, 7.54, 33.74], [3.12, 9.21, 33.68], [6.26, 5.73, 32.53], [0.83, 7.73, 31.95], [0.83, 10.64, 32.1], [0.29, 12.63, 32.23], [-4.12, 7.24, 32.11], [-4.16, 4.44, 31.93], [3.97, 9.18, 31.88], [-1.95, 2.5, 31.86], [-3.13, 5.85, 31.61], [-0.06, 9.22, 31.49], [-0.02, 13.04, 30.32], [3.24, 9.04, 30.04], [-2.72, 6.06, 29.93], [-0.26, 9.34, 29.77], [0.71, 12.8, 28.74], [3.9, 9.27, 28.43], [-5.46, 5.8, 29.03], [-3.71, 5.68, 28.15], [4.94, 7.88, 28.18], [-2.93, 3.89, 28.55], [0.23, 9.43, 27.86], [0.34, 0.58, 27.51], [-0.0, 11.39, 28.02], [2.23, 9.86, 27.61], [1.71, 5.87, 48.85], [2.39, 4.18, 48.68], [-5.49, 7.55, 48.68], [-4.79, 9.24, 48.74], [-1.51, 5.86, 47.61], [0.68, 1.11, 47.34], [0.71, 3.88, 47.32], [0.42, 5.87, 47.34], [3.9, 7.26, 47.11], [3.88, 4.49, 47.13], [-3.75, 9.25, 47.05], [-1.8, 9.27, 46.82], [4.9, 5.86, 46.66], [-0.07, 2.5, 46.53], [0.55, 5.87, 45.33], [-4.42, 9.26, 45.16], [5.27, 5.84, 44.95], [0.24, 2.48, 44.81], [0.84, 5.82, 43.6], [-4.06, 9.25, 43.44], [2.57, 5.7, 43.32], [4.52, 5.82, 43.11], [-3.14, 7.81, 42.98], [-2.98, 10.57, 42.98], [0.4, 2.49, 42.85], [0.16, 7.24, 42.79], [-0.03, 4.48, 42.83], [2.33, 2.58, 42.51], [5.47, 5.86, 41.35], [-1.6, 4.16, 41.3], [6.28, 7.54, 41.3], [-0.79, 2.46, 41.24], [2.35, 5.73, 40.09], [-3.37, 7.83, 39.81], [-3.16, 10.59, 39.77], [4.29, 5.83, 39.75], [-0.04, 7.28, 39.62], [-0.23, 4.51, 39.62], [0.16, 2.51, 39.49], [2.11, 2.65, 39.27], [0.86, 5.83, 39.15], [-4.03, 9.26, 38.99], [4.45, 5.87, 37.78], [-0.5, 2.51, 37.61], [1.21, 5.82, 37.43], [-3.74, 9.21, 37.26], [4.74, 5.82, 36.05], [-0.15, 2.5, 35.89], [-1.4, 5.7, 35.76], [0.55, 5.82, 35.55], [0.77, 1.06, 35.42], [0.93, 3.82, 35.42], [-3.58, 9.25, 35.29], [4.07, 7.24, 35.23], [3.88, 4.48, 35.27], [-1.64, 2.58, 34.95], [1.49, 5.86, 33.79], [2.31, 4.16, 33.74], [-5.58, 7.54, 33.74], [-4.76, 9.21, 33.68], [-1.62, 5.73, 32.53], [0.61, 1.17, 32.38], [0.63, 3.93, 32.16], [0.32, 5.85, 32.13], [3.8, 7.15, 32.05], [3.75, 4.35, 32.03], [-3.59, 9.17, 32.08], [-1.64, 9.17, 32.25], [4.76, 5.74, 31.58], [-0.22, 2.49, 31.54], [0.9, 5.58, 29.69], [-3.14, 9.09, 30.08], [5.04, 5.64, 29.85], [-0.01, 2.41, 29.82], [0.96, 5.93, 27.99], [-3.69, 8.94, 28.46], [2.71, 6.17, 27.61], [4.74, 5.94, 27.93], [-3.01, 7.5, 27.65], [-3.31, 10.52, 27.59], [0.65, 2.47, 27.99], [0.16, 7.47, 27.86], [-0.11, 4.26, 27.57], [-5.4, 8.77, 28.63]], "largest_force_eV_per_A": 0.061}, "notes_on_the_results": {"warnings": ["The joined cell has rearranged, moving an atom of O in Zn₃Mo₂O₉ by 1.4 Å, and another search could end elsewhere.", "In the joined cell, through much of the slab of Zn₃Mo₂O₉, some distances between neighbours have changed by about 0.4 Å beyond any strain, so it may no longer have the structure that is named."]}, "run_times": ["structure search with the learned potential PET-MAD and D3 (330 atoms): 2,481 s on 16 vCPUs (AMD EPYC).", "r²SCAN+rVV10 potentials and edges of a bulk crystal in our DFT code, 2 runs (9 to 28 atoms): 4 to 9 s each on 16 vCPUs (AMD EPYC).", "HSE06 band edges of a bulk crystal in our DFT code (9 atoms): 10 s on 16 vCPUs (AMD EPYC).", "HSE06 band edges of a bulk crystal in our DFT code (28 atoms): 12 s on 60 vCPUs (AMD EPYC).", "r²SCAN+rVV10 relaxation of a slab in our DFT code, 7 runs (162 to 330 atoms): 139 to 4,286 s each on 16 vCPUs (AMD EPYC, Intel Xeon).", "r²SCAN+rVV10 single point of a slab in our DFT code, 7 runs (162 to 330 atoms): 65 to 859 s each on 16 vCPUs (AMD EPYC, Intel Xeon)."]}